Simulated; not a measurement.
{"material": "I4mm Pb₂ZrTiO₆(110) [perovskite (100)] on P6₃/mmc CuScO₂(11-20)", "family": "junctions of semiconductors and insulators", "design": {"substrate": "CuScO2", "film": "Pb2ZrTiO6", "fit": 1}, "method": "One abrupt interface between two stoichiometric slabs in vacuum, at 0 K, with the film strained to the substrate. Indices are on the axes of each space group's standard setting. Each crystal was relaxed beforehand in r²SCAN+rVV10 in VASP. The learned potential PET-MAD ranked its faces and endings, and with D3 chose the arrangement, and but for magnetic metals and some other magnets set the film's thinning and inner displacements and each slab's far face, which DFT holds as they are. r²SCAN+rVV10 in our DFT code (PAW, 480 eV, dipole correction) relaxed up to 6 Å on each side of the interface, and the same atoms of each slab alone, for up to three pairs of endings. The values are those of the pair with the highest work of separation less the cost of its two cuts, which is the potential's less what the bare slabs gain in DFT. Band edges are those of the unstrained bulk crystals in HSE06, plus any spin–orbit shift, lined up by the atoms' potentials in each slab's middle, and followed to the interface along any field there. The spin–orbit shifts of Pb₂ZrTiO₆ are HSE06's own, on that build. They're how far the whole zone's edges move, against the mean potential, when the coupling is turned on. The spin–orbit shifts of CuScO₂ are from r²SCAN in VASP.", "check_against_measurements": {"summary": "The valence offsets were compared with published measurements on 103 pairs, whatever face was measured, and the conduction offsets on 40, many of them derived from measured gaps. They were 0.91 and 0.93 eV off (root mean square). Half of the valence offsets were within 0.38 eV, but 19 missed by over 1 eV, and the worst by 3.9 eV. Sorted afterwards, those with a face that is said to be made neutral by a partly filled plane, or with a warning of a field, did no better than predicting no change, and those with a gap of over 6 eV were about 1.2 eV off. The work and the dipole are unchecked. About a fifth of the library was added after this comparison: most of its magnets, ordered alloys and semimetals, every crystal of over 24 atoms, and those with Pr, Nd or a noble gas.", "properties": {"valence offset": {"bar": "missed, with a mean error in a change of 0.92 eV, against a bar of 0.35 and 1.76 for predicting no change", "least_change_taken_as_resolved": "0.95 eV"}, "conduction offset": {"bar": "missed, with a mean error in a change of 0.70 eV, against a bar of 0.35 and 1.42 for predicting no change", "least_change_taken_as_resolved": "0.95 eV"}}}, "known_limit": "Our DFT code often warns that a k-mesh, which is shifted off Γ, lacks the crystal's symmetry. For 107 bulk crystals with that warning, the HSE06 gaps were within 0.1 eV of VASP's. Its effect on the slabs is untested.", "warnings": ["Pb₂ZrTiO₆ is a small ordered cell, which stands for a crystal whose mixed atoms are usually disordered. Its gap and band edges may differ from a random one's by a few tenths of an eV.", "Nothing tests how far the two crystals would react in time, or whether this interface could be grown. Other faces, endings or oxygen contents can give very different values."], "caution": "Some of these results are doubtful; see the notes after them.", "substrate": {"formula": "CuScO2", "space_group": "P6_3/mmc", "lattice_lengths_A": [3.212, 3.212, 11.378], "face": "(11-20)", "cells_in_the_ending": 1, "outer_planes_before_relaxing": "Cu₂Sc₂O₄, Cu₂Sc₂O₄ at 1.6 Å", "on_the_relaxed_bare_face": "each element's outermost atom lies at a depth of 0.0 Å for O, 0.1 Å for Sc and 0.1 Å for Cu", "hse06_gap_eV": 3.65, "r2scan_rvv10_gap_without_spin_orbit_coupling_eV": 2.55, "spin_orbit_coupling_included": true, "bare_ionisation_energy_eV": 4.91, "bare_electron_affinity_eV": 1.26}, "film": {"formula": "Pb2ZrTiO6", "space_group": "I4mm", "lattice_lengths_A": [5.683, 5.683, 8.287], "face": "(110)", "cells_in_the_ending": 1, "outer_planes_before_relaxing": "ZrTiO₄, Pb₂O₂ at 2.0 Å", "on_the_relaxed_bare_face": "each element's outermost atom lies at a depth of 0.0 Å for O, 0.3 Å for Zr, 0.4 Å for Ti and 1.9 Å for Pb", "note": "The lattice lengths are the unstrained crystal's, and the bare levels the strained film's.", "hse06_gap_eV": 3.11, "r2scan_rvv10_gap_without_spin_orbit_coupling_eV": 2.58, "spin_orbit_coupling_included": true, "bare_ionisation_energy_eV": 6.1, "bare_electron_affinity_eV": 2.99}, "fit": "2 cells of Pb₂ZrTiO₆(110) on 1 of CuScO₂(11-20), with [1-11] along [1-100], in 63.3 Å² and 196 atoms; the film is strained by −0.6% and −4.3% in the plane and +2.2% along its normal", "values": {"valence_offset_eV": -1.04, "conduction_offset_eV": -1.59, "work_of_separation_J_per_m2": 1.91, "shortest_distance_across_A": 2.22, "interface_dipole_eV": 0.15, "alignment": "staggered (type II), with the lower conduction edge in Pb₂ZrTiO₆ and the higher valence edge in CuScO₂"}, "standard_errors": {}, "definitions": {"valence_offset_eV": "The film's valence edge less the substrate's.", "conduction_offset_eV": "The film's conduction edge less the substrate's.", "work_of_separation_J_per_m2": "The energy to part the interface into two relaxed slabs, with the film still strained.", "shortest_distance_across_A": "The shortest distance between an atom of the substrate and one of the film.", "interface_dipole_eV": "How far joining raises the film's levels against the substrate's, from where a common vacuum level puts them."}, "search": ["the learned potential PET-MAD, with D3's dispersion, relaxed 32 placings of 2 pairs of endings, and has a work of separation of 1.97 J/m² for this one", "CuScO₂ ends, before relaxing and in one cell of its face, in Cu₂Sc₂O₄, Cu₂Sc₂O₄ at 1.6 Å", "Pb₂ZrTiO₆ ends, before relaxing and in one cell of its face, in ZrTiO₄, Pb₂O₂ at 2.0 Å", "Pb₂ZrTiO₆'s indices are on its ordered cell's axes, and its (110) is the (100) face of its parent perovskite"], "other_endings": ["in the same DFT with Pb₂ZrTiO₆ ending in Pb₂O₂, ZrTiO₄ at 2.1 Å, which ranks 0.72 J/m² behind: valence offset −0.68 eV, conduction offset −1.22 eV, dipole −0.01 eV and work of separation 1.20 J/m², with a bare ionisation energy of 5.59 eV for Pb₂ZrTiO₆ and O–Sc nearest across (its joined cell's furthest atom, of O, moved 0.44 Å; less sure, for a field in a slab and a slab that may have changed form)"], "bonding": "shortest distance across 2.22 Å (O–Sc, the film's atom first); contacts within 1.17 times their covalent radii and 0.7 Å of both atoms' shortest: O–Sc 6.3 per nm² at 2.22 Å, Zr–O 6.3 per nm² at 2.25–2.26 Å, Ti–Cu 3.2 per nm² at 2.96 Å", "structure": {"cell_A": [[5.564, 0.0, 0.0], [0.0, 11.378, 0.0], [0.0, 0.0, 51.2]], "symbols": "Cu Cu Sc Sc O O O O Cu Cu Sc Sc O O O O Cu Cu Sc Sc O O O O Cu Cu Sc Sc O O O O Cu Cu Sc Sc O O O O Cu Cu Sc Sc O O O O Cu Cu Sc Sc O O O O Cu Cu Sc Sc O O O O Cu Cu Sc Sc O O O O Cu Cu Sc Sc O O O O Cu Cu Sc Sc O O O O Cu Cu Sc Sc O O O O O Pb Pb O Zr Ti O O O O O Pb Pb O Zr Ti O O O O O Pb Pb O Zr Ti O O O O O Pb Pb O Zr Ti O O O O O Pb Pb O Zr Ti O O O O O Pb Pb O Zr Ti O O O O O Pb Pb O Zr Ti O O O O O Pb Pb O Zr Ti O O O O O Pb Pb O Zr Ti O O O O O Pb Pb O Zr Ti O O O O", "substrate_atoms": 96, "positions_from_the_learned_potential_A": [[1.07, 2.84, 6.78], [4.5, 8.53, 6.79], [2.78, 11.37, 6.76], [2.78, 5.68, 6.76], [1.07, 1.03, 6.64], [4.49, 10.33, 6.65], [4.49, 6.72, 6.65], [1.07, 4.65, 6.65], [3.66, 2.84, 8.24], [1.9, 8.53, 8.25], [5.56, 11.38, 8.07], [5.56, 5.69, 8.08], [3.71, 1.03, 8.19], [1.85, 10.35, 8.2], [1.85, 6.72, 8.19], [3.71, 4.66, 8.2], [0.94, 2.84, 9.76], [4.63, 8.53, 9.76], [2.78, 0.0, 9.83], [2.78, 5.69, 9.83], [0.93, 1.01, 9.78], [4.64, 10.36, 9.78], [4.63, 6.7, 9.78], [0.93, 4.67, 9.78], [3.71, 2.84, 11.38], [1.85, 8.53, 11.38], [5.56, 0.0, 11.38], [5.56, 5.69, 11.38], [3.71, 1.02, 11.38], [1.85, 10.36, 11.38], [1.85, 6.71, 11.38], [3.71, 4.67, 11.38], [0.93, 2.84, 12.98], [4.64, 8.53, 12.98], [2.78, 0.0, 12.98], [2.78, 5.69, 12.98], [0.93, 1.02, 12.98], [4.64, 10.36, 12.98], [4.64, 6.71, 12.98], [0.93, 4.67, 12.98], [3.71, 2.84, 14.59], [1.85, 8.53, 14.59], [5.56, 0.0, 14.59], [5.56, 5.69, 14.59], [3.71, 1.02, 14.59], [1.85, 10.36, 14.59], [1.85, 6.71, 14.59], [3.71, 4.67, 14.59], [0.93, 2.84, 16.19], [4.64, 8.53, 16.19], [2.78, 0.0, 16.19], [2.78, 5.69, 16.19], [0.93, 1.02, 16.19], [4.64, 10.36, 16.19], [4.64, 6.71, 16.19], [0.93, 4.67, 16.19], [3.71, 2.84, 17.8], [1.85, 8.53, 17.8], [5.56, 0.0, 17.8], [5.56, 5.69, 17.8], [3.71, 1.02, 17.8], [1.85, 10.36, 17.8], [1.85, 6.71, 17.8], [3.71, 4.67, 17.8], [0.93, 2.84, 19.39], [4.64, 8.53, 19.4], [2.78, 11.38, 19.39], [2.78, 5.69, 19.39], [0.93, 1.02, 19.39], [4.64, 10.36, 19.4], [4.64, 6.71, 19.4], [0.93, 4.67, 19.39], [3.72, 2.84, 21.0], [1.85, 8.53, 21.0], [5.56, 0.0, 21.0], [0.0, 5.69, 21.0], [3.72, 1.02, 20.98], [1.85, 10.36, 20.98], [1.85, 6.71, 20.98], [3.72, 4.67, 20.98], [0.91, 2.85, 22.57], [4.66, 8.54, 22.57], [2.78, 11.38, 22.57], [2.78, 5.68, 22.57], [0.91, 1.02, 22.61], [4.66, 10.36, 22.61], [4.66, 6.71, 22.61], [0.9, 4.67, 22.61], [3.65, 2.85, 24.01], [1.92, 8.54, 24.01], [0.0, 0.01, 24.25], [5.56, 5.7, 24.25], [3.69, 1.0, 24.13], [1.87, 10.39, 24.15], [1.87, 6.69, 24.12], [3.7, 4.7, 24.15], [3.17, 5.95, 44.56], [2.93, 2.57, 44.55], [5.42, 5.38, 44.54], [5.22, 3.03, 44.45], [2.75, 5.67, 42.56], [5.55, 2.82, 42.6], [1.59, 4.02, 42.7], [3.83, 1.92, 42.46], [1.05, 1.28, 42.67], [4.56, 4.69, 42.49], [5.54, 3.06, 40.55], [5.5, 5.52, 40.44], [2.81, 2.68, 40.43], [2.8, 5.87, 40.45], [5.55, 2.84, 38.44], [2.78, 5.68, 38.44], [4.1, 1.51, 38.45], [1.34, 4.52, 38.44], [4.16, 4.45, 38.45], [1.53, 1.58, 38.44], [2.8, 5.89, 36.44], [2.74, 2.61, 36.39], [5.53, 5.45, 36.36], [0.01, 3.04, 36.33], [2.77, 5.68, 34.33], [5.56, 2.84, 34.33], [1.32, 4.35, 34.34], [4.12, 1.68, 34.33], [1.38, 1.61, 34.34], [4.32, 4.42, 34.33], [0.02, 3.04, 32.33], [5.52, 5.45, 32.29], [2.75, 2.61, 32.26], [2.79, 5.89, 32.23], [0.04, 2.86, 30.28], [2.77, 5.7, 30.16], [4.03, 1.6, 30.18], [1.5, 4.38, 30.28], [4.28, 4.51, 30.16], [1.4, 1.42, 30.35], [2.94, 5.92, 28.2], [2.89, 2.71, 28.25], [5.37, 5.63, 28.14], [0.34, 2.88, 28.12], [2.77, 5.71, 25.93], [5.51, 2.86, 26.36], [1.1, 4.44, 25.72], [4.11, 1.61, 26.54], [1.07, 1.33, 25.71], [4.17, 4.24, 26.61], [3.17, 0.26, 44.56], [2.93, 8.26, 44.55], [5.42, 11.07, 44.54], [5.22, 8.71, 44.45], [2.75, 11.36, 42.56], [5.55, 8.51, 42.6], [1.59, 9.71, 42.7], [3.83, 7.61, 42.46], [1.05, 6.97, 42.67], [4.56, 10.38, 42.49], [5.54, 8.74, 40.55], [5.5, 11.21, 40.44], [2.81, 8.37, 40.43], [2.8, 0.18, 40.45], [5.55, 8.53, 38.44], [2.78, 11.37, 38.44], [4.1, 7.2, 38.45], [1.34, 10.21, 38.44], [4.16, 10.14, 38.45], [1.53, 7.27, 38.44], [2.8, 0.2, 36.44], [2.74, 8.3, 36.39], [5.53, 11.14, 36.36], [0.01, 8.73, 36.33], [2.77, 11.37, 34.33], [5.56, 8.52, 34.33], [1.32, 10.04, 34.34], [4.12, 7.37, 34.33], [1.38, 7.3, 34.34], [4.32, 10.11, 34.33], [0.02, 8.73, 32.33], [5.52, 11.14, 32.29], [2.75, 8.3, 32.26], [2.79, 0.2, 32.23], [5.51, 8.55, 30.28], [2.78, 0.02, 30.16], [4.03, 7.24, 30.35], [1.41, 10.08, 30.12], [4.2, 10.2, 30.29], [1.4, 7.16, 30.17], [2.63, 0.24, 28.2], [2.66, 8.39, 28.27], [0.21, 11.32, 28.16], [5.21, 8.57, 28.12], [2.8, 0.02, 25.93], [0.05, 8.55, 26.36], [1.4, 9.93, 26.62], [4.5, 7.01, 25.7], [1.46, 7.31, 26.54], [4.48, 10.13, 25.71]], "relaxed_positions_A": [[1.07, 2.84, 6.78], [4.5, 8.53, 6.79], [2.78, 11.37, 6.76], [2.78, 5.68, 6.76], [1.07, 1.03, 6.64], [4.49, 10.33, 6.65], [4.49, 6.72, 6.65], [1.07, 4.65, 6.65], [3.66, 2.84, 8.24], [1.9, 8.53, 8.25], [5.56, 11.38, 8.07], [5.56, 5.69, 8.08], [3.71, 1.03, 8.19], [1.85, 10.35, 8.2], [1.85, 6.72, 8.19], [3.71, 4.66, 8.2], [0.94, 2.84, 9.76], [4.63, 8.53, 9.76], [2.78, 0.0, 9.83], [2.78, 5.69, 9.83], [0.93, 1.01, 9.78], [4.64, 10.36, 9.78], [4.63, 6.7, 9.78], [0.93, 4.67, 9.78], [3.71, 2.84, 11.38], [1.85, 8.53, 11.38], [5.56, 0.0, 11.38], [5.56, 5.69, 11.38], [3.71, 1.02, 11.38], [1.85, 10.36, 11.38], [1.85, 6.71, 11.38], [3.71, 4.67, 11.38], [0.93, 2.84, 12.98], [4.64, 8.53, 12.98], [2.78, 0.0, 12.98], [2.78, 5.69, 12.98], [0.93, 1.02, 12.98], [4.64, 10.36, 12.98], [4.64, 6.71, 12.98], [0.93, 4.67, 12.98], [3.71, 2.84, 14.59], [1.85, 8.53, 14.59], [5.56, 0.0, 14.59], [5.56, 5.69, 14.59], [3.71, 1.02, 14.59], [1.85, 10.36, 14.59], [1.85, 6.71, 14.59], [3.71, 4.67, 14.59], [0.93, 2.84, 16.19], [4.64, 8.53, 16.19], [2.78, 0.0, 16.19], [2.78, 5.69, 16.19], [0.93, 1.02, 16.19], [4.64, 10.36, 16.19], [4.64, 6.71, 16.19], [0.93, 4.67, 16.19], [3.71, 2.84, 17.8], [1.85, 8.53, 17.8], [5.56, 0.0, 17.8], [5.56, 5.69, 17.8], [3.71, 1.02, 17.8], [1.85, 10.36, 17.8], [1.85, 6.71, 17.8], [3.71, 4.67, 17.8], [0.93, 2.84, 19.4], [4.64, 8.53, 19.4], [2.78, 11.38, 19.39], [2.78, 5.69, 19.39], [0.93, 1.02, 19.4], [4.64, 10.36, 19.4], [4.64, 6.71, 19.4], [0.93, 4.67, 19.4], [3.72, 2.84, 21.01], [1.85, 8.53, 21.01], [5.56, 0.0, 21.01], [0.0, 5.69, 21.01], [3.71, 1.02, 20.98], [1.85, 10.35, 20.98], [1.85, 6.71, 20.98], [3.72, 4.66, 20.98], [0.9, 2.85, 22.57], [4.67, 8.54, 22.57], [2.78, 11.37, 22.58], [2.78, 5.69, 22.58], [0.91, 1.03, 22.61], [4.66, 10.36, 22.62], [4.66, 6.72, 22.61], [0.9, 4.67, 22.62], [3.68, 2.86, 24.02], [1.89, 8.55, 24.02], [0.0, 0.02, 24.25], [5.56, 5.7, 24.25], [3.7, 1.0, 24.13], [1.86, 10.39, 24.15], [1.87, 6.69, 24.13], [3.7, 4.71, 24.15], [3.17, 5.94, 44.56], [2.93, 2.57, 44.55], [5.42, 5.38, 44.54], [5.22, 3.02, 44.45], [2.75, 5.67, 42.56], [5.55, 2.82, 42.6], [1.59, 4.02, 42.7], [3.83, 1.91, 42.46], [1.05, 1.28, 42.67], [4.56, 4.69, 42.49], [5.54, 3.05, 40.56], [5.5, 5.52, 40.44], [2.81, 2.67, 40.43], [2.8, 5.87, 40.45], [5.55, 2.84, 38.44], [2.78, 5.68, 38.44], [4.1, 1.5, 38.45], [1.34, 4.52, 38.44], [4.16, 4.45, 38.45], [1.53, 1.58, 38.44], [2.8, 5.89, 36.44], [2.74, 2.6, 36.4], [5.53, 5.45, 36.36], [0.01, 3.04, 36.34], [2.77, 5.68, 34.33], [5.56, 2.83, 34.33], [1.32, 4.35, 34.34], [4.12, 1.67, 34.34], [1.38, 1.6, 34.34], [4.32, 4.42, 34.34], [0.02, 3.04, 32.34], [5.52, 5.45, 32.29], [2.75, 2.6, 32.26], [2.79, 5.88, 32.23], [0.04, 2.85, 30.28], [2.78, 5.7, 30.16], [4.04, 1.59, 30.16], [1.5, 4.38, 30.28], [4.28, 4.51, 30.16], [1.41, 1.42, 30.35], [2.94, 5.91, 28.2], [2.88, 2.73, 28.26], [5.39, 5.64, 28.13], [0.35, 2.87, 28.12], [2.77, 5.71, 25.94], [5.51, 2.86, 26.35], [1.09, 4.46, 25.73], [4.11, 1.61, 26.54], [1.06, 1.32, 25.71], [4.16, 4.23, 26.61], [3.17, 0.26, 44.56], [2.93, 8.26, 44.55], [5.42, 11.07, 44.54], [5.22, 8.71, 44.45], [2.75, 11.36, 42.56], [5.55, 8.51, 42.6], [1.59, 9.71, 42.7], [3.83, 7.6, 42.46], [1.05, 6.97, 42.67], [4.56, 10.38, 42.49], [5.54, 8.74, 40.56], [5.5, 11.2, 40.44], [2.81, 8.36, 40.43], [2.8, 0.18, 40.45], [5.55, 8.53, 38.44], [2.78, 11.37, 38.44], [4.1, 7.19, 38.45], [1.34, 10.21, 38.44], [4.16, 10.14, 38.45], [1.53, 7.27, 38.44], [2.8, 0.2, 36.44], [2.74, 8.29, 36.4], [5.53, 11.14, 36.36], [0.01, 8.73, 36.34], [2.77, 11.37, 34.33], [5.56, 8.52, 34.33], [1.32, 10.04, 34.34], [4.12, 7.36, 34.34], [1.38, 7.29, 34.34], [4.32, 10.11, 34.34], [0.02, 8.73, 32.34], [5.52, 11.14, 32.29], [2.75, 8.29, 32.26], [2.79, 0.2, 32.23], [5.51, 8.54, 30.28], [2.78, 0.01, 30.16], [4.03, 7.24, 30.34], [1.41, 10.07, 30.11], [4.2, 10.2, 30.29], [1.4, 7.16, 30.15], [2.64, 0.23, 28.2], [2.67, 8.41, 28.28], [0.18, 11.32, 28.15], [5.2, 8.56, 28.12], [2.8, 0.02, 25.95], [0.06, 8.55, 26.35], [1.4, 9.92, 26.62], [4.51, 7.0, 25.71], [1.46, 7.3, 26.55], [4.48, 10.14, 25.72]], "largest_force_eV_per_A": 0.027}, "notes_on_the_results": {"warnings": ["The slab of Pb₂ZrTiO₆ carries a field, by which its levels are put 0.25 eV lower at the interface than in its middle. The values are less sure for that.", "In the joined cell, through much of the slab of Pb₂ZrTiO₆, some distances between neighbours have changed by about 0.3 Å beyond any strain, so it may no longer have the structure that is named.", "The comparison with measurements had no search of the whole zone, and took every spin–orbit shift from r²SCAN, so it doesn't test how the edges of Pb₂ZrTiO₆ are found here."]}, "run_times": ["structure search with the learned potential PET-MAD and D3 (196 atoms): 634 s on 16 vCPUs (AMD EPYC).", "r²SCAN+rVV10 potentials and edges of a bulk crystal in our DFT code, 2 runs (8 to 10 atoms): 4 to 7 s each on 16 vCPUs (AMD EPYC).", "HSE06 band edges of a bulk crystal in our DFT code, 2 runs (8 to 10 atoms): 6 to 39 s each on 16 vCPUs (AMD EPYC, Intel Xeon).", "r²SCAN+rVV10 relaxation of a slab in our DFT code, 5 runs (96 to 196 atoms): 74 to 1,386 s each on 16 vCPUs (AMD EPYC, Intel Xeon).", "r²SCAN+rVV10 single point of a slab in our DFT code, 5 runs (96 to 196 atoms): 55 to 471 s each on 16 vCPUs (Intel Xeon).", "HSE06 band edges of CuScO₂, at listed points and over the zone, in our DFT code (8 atoms): 10 s on 16 vCPUs (AMD EPYC).", "HSE06 band edges of Pb₂ZrTiO₆, at listed points and over the zone, in our DFT code (10 atoms): 21 s on 16 vCPUs (AMD EPYC).", "HSE06 band edges of Pb₂ZrTiO₆ over the zone, without and with spin–orbit coupling, each started from r²SCAN, in our DFT code (10 atoms): 351 s on 16 vCPUs (Intel Xeon)."]}